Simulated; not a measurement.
{"material": "I-42d CuBS₂(101) on Ia-3 Sc₂O₃(100)", "family": "junctions of semiconductors and insulators", "design": {"substrate": "Sc2O3", "film": "CuBS2", "fit": 1}, "method": "One abrupt interface between two stoichiometric slabs in vacuum, at 0 K, with the film strained to the substrate. Indices are on the axes of each space group's standard setting. Each crystal was relaxed beforehand in r²SCAN+rVV10 in VASP. The learned potential PET-MAD ranked its faces and endings, and with D3 chose the arrangement, and but for magnetic metals and some other magnets set the film's thinning and inner displacements and each slab's far face, which DFT holds as they are. r²SCAN+rVV10 in our DFT code (PAW, 480 eV, dipole correction) relaxed up to 6 Å on each side of the interface, and the same atoms of each slab alone, for up to three pairs of endings. The values are those of the pair with the highest work of separation less the cost of its two cuts, which is the potential's less what the bare slabs gain in DFT. Band edges are those of the unstrained bulk crystals in HSE06, plus any spin–orbit shift from r²SCAN in VASP, lined up by the atoms' potentials in each slab's middle, and followed to the interface along any field there.", "check_against_measurements": {"summary": "The valence offsets were compared with published measurements on 103 pairs, whatever face was measured, and the conduction offsets on 40, many of them derived from measured gaps. They were 0.91 and 0.93 eV off (root mean square). Half of the valence offsets were within 0.38 eV, but 19 missed by over 1 eV, and the worst by 3.9 eV. Sorted afterwards, those with a face that is said to be made neutral by a partly filled plane, or with a warning of a field, did no better than predicting no change, and those with a gap of over 6 eV were about 1.2 eV off. The work and the dipole are unchecked. About a fifth of the library was added after this comparison: most of its magnets, ordered alloys and semimetals, every crystal of over 24 atoms, and those with Pr, Nd or a noble gas.", "properties": {"valence offset": {"bar": "missed, with a mean error in a change of 0.92 eV, against a bar of 0.35 and 1.76 for predicting no change", "least_change_taken_as_resolved": "0.95 eV"}, "conduction offset": {"bar": "missed, with a mean error in a change of 0.70 eV, against a bar of 0.35 and 1.42 for predicting no change", "least_change_taken_as_resolved": "0.95 eV"}}}, "known_limit": "Our DFT code often warns that a k-mesh, which is shifted off Γ, lacks the crystal's symmetry. For 107 bulk crystals with that warning, the HSE06 gaps were within 0.1 eV of VASP's. Its effect on the slabs is untested.", "warnings": ["Only those faces of Sc₂O₃ that have small cells were tried, so it may have one of lower energy.", "Nothing tests how far the two crystals would react in time, or whether this interface could be grown. Other faces, endings or oxygen contents can give very different values."], "caution": "Some of these results are doubtful; see the notes after them.", "substrate": {"formula": "Sc2O3", "space_group": "Ia-3", "lattice_lengths_A": [9.841, 9.841, 9.841], "face": "(100)", "cells_in_the_ending": 1, "outer_planes_before_relaxing": "O, Sc₂ at 1.2 Å, Sc₂ at 1.5 Å, O₇ at 2.3 Å (the cut goes through a plane of O₈, and leaves it partly filled, with O)", "on_the_relaxed_bare_face": "each element's outermost atom lies at a depth of 0.0 Å for O and 1.2 Å for Sc", "hse06_gap_eV": 5.69, "r2scan_rvv10_gap_without_spin_orbit_coupling_eV": 4.42, "spin_orbit_coupling_included": false, "bare_ionisation_energy_eV": 6.22, "bare_electron_affinity_eV": 0.53}, "film": {"formula": "CuBS2", "space_group": "I-42d", "lattice_lengths_A": [4.974, 4.974, 9.012], "face": "(101)", "cells_in_the_ending": 1, "outer_planes_before_relaxing": "Cu, S at 0.5 Å, Cu at 1.1 Å, S at 1.9 Å", "on_the_relaxed_bare_face": "each element's outermost atom lies at a depth of 0.0 Å for S, 0.1 Å for Cu and 1.8 Å for B", "note": "The lattice lengths are the unstrained crystal's, and the bare levels the strained film's.", "hse06_gap_eV": 2.74, "r2scan_rvv10_gap_without_spin_orbit_coupling_eV": 1.91, "spin_orbit_coupling_included": true, "bare_ionisation_energy_eV": 5.49, "bare_electron_affinity_eV": 2.75}, "fit": "4 cells of CuBS₂(101) on 1 of Sc₂O₃(100), with [010] along [001], in 96.9 Å² and 320 atoms; the film is strained by −1.1% and −4.4% in the plane and +2.0% along its normal", "values": {"valence_offset_eV": 2.11, "conduction_offset_eV": -0.83, "work_of_separation_J_per_m2": 1.4, "shortest_distance_across_A": 1.86, "interface_dipole_eV": 1.38, "alignment": "straddling (type I), with the lower conduction edge in CuBS₂ and the higher valence edge in CuBS₂"}, "standard_errors": {}, "definitions": {"valence_offset_eV": "The film's valence edge less the substrate's.", "conduction_offset_eV": "The film's conduction edge less the substrate's.", "work_of_separation_J_per_m2": "The energy to part the interface into two relaxed slabs, with the film still strained.", "shortest_distance_across_A": "The shortest distance between an atom of the substrate and one of the film.", "interface_dipole_eV": "How far joining raises the film's levels against the substrate's, from where a common vacuum level puts them."}, "search": ["the learned potential PET-MAD, with D3's dispersion, relaxed 120 placings of 4 pairs of endings, and has a work of separation of 1.51 J/m² for this one", "Sc₂O₃ ends, before relaxing and in one cell of its face, in O, Sc₂ at 1.2 Å, Sc₂ at 1.5 Å, O₇ at 2.3 Å (the cut goes through a plane of O₈, and leaves it partly filled, with O)", "CuBS₂ ends, before relaxing and in one cell of its face, in Cu, S at 0.5 Å, Cu at 1.1 Å, S at 1.9 Å"], "other_endings": ["in the same DFT with CuBS₂ ending in S, B at 0.3 Å, S at 0.9 Å, B at 1.4 Å, which ranks 0.25 J/m² behind: valence offset +0.66 eV, conduction offset −2.29 eV, dipole +0.67 eV and work of separation 1.15 J/m², with a bare ionisation energy of 6.23 eV for CuBS₂ and B–O nearest across (its joined cell's furthest atom, of B, moved 0.75 Å)", "in the same DFT with Sc₂O₃ ending in O₂, Sc₂ at 1.2 Å, Sc₂ at 1.5 Å, O₆ at 2.3 Å (the cut goes through a plane of O₈, and leaves it partly filled, with O₂), which ranks 0.42 J/m² behind: valence offset +2.66 eV, conduction offset −0.29 eV, dipole +0.25 eV and work of separation 0.87 J/m², with a bare ionisation energy of 7.90 eV for Sc₂O₃ and Cu–O nearest across (its joined cell's furthest atom, of Cu, moved 1.25 Å; less sure, for a rearranged joined cell and a rearranged bare slab)"], "bonding": "shortest distance across 1.86 Å (Cu–O, the film's atom first); contacts within 1.17 times their covalent radii and 0.7 Å of both atoms' shortest: Cu–O 4.1 per nm² at 1.86–1.99 Å, S–Sc 4.1 per nm² at 2.62–2.72 Å, Cu–Sc 3.1 per nm² at 3.01–3.14 Å", "structure": {"cell_A": [[9.841, 0.0, 0.0], [0.0, 9.841, 0.0], [0.0, 0.0, 57.6]], "symbols": "O Sc Sc Sc Sc O O O O O O O O O O O Sc Sc Sc Sc Sc Sc Sc Sc O O O O O O O O O O O O Sc Sc Sc Sc Sc Sc Sc Sc O O O O O O O O O O O O Sc Sc Sc Sc Sc Sc Sc Sc O O O O O O O O O O O O Sc Sc Sc Sc Sc Sc Sc Sc O O O O O O O O O O O O Sc Sc Sc Sc Sc Sc Sc Sc O O O O O O O O O O O O Sc Sc Sc Sc Sc Sc Sc Sc O O O O O O O O O O O O Sc Sc Sc Sc Sc Sc Sc Sc O O O O O O O O O O O Sc Sc Sc Sc O S B S B S Cu S Cu S B S B S Cu S Cu S B S B S Cu S Cu S B S B S Cu S Cu S B S B S Cu S Cu S B S B S Cu S Cu S B S B S Cu S Cu S B S B S Cu S Cu S B S B S Cu S Cu S B S B S Cu S Cu S B S B S Cu S Cu S B S B S Cu S Cu S B S B S Cu S Cu S B S B S Cu S Cu S B S B S Cu S Cu S B S B S Cu S Cu S B S B S Cu S Cu S B S B S Cu S Cu S B S B S Cu S Cu S B S B S Cu S Cu", "substrate_atoms": 160, "positions_from_the_learned_potential_A": [[8.39, 6.14, 7.3], [4.57, 7.18, 8.49], [9.37, 7.32, 8.46], [2.41, 0.12, 8.82], [7.64, 4.93, 8.68], [1.34, 8.16, 9.01], [8.88, 3.5, 9.37], [6.15, 6.56, 9.28], [3.66, 1.53, 9.31], [3.5, 5.94, 9.4], [8.45, 8.69, 9.46], [6.58, 0.97, 9.5], [6.22, 3.91, 9.76], [1.18, 1.06, 9.92], [8.75, 6.11, 9.96], [3.91, 8.7, 9.51], [7.35, 7.49, 10.76], [7.42, 2.4, 10.47], [2.57, 2.32, 10.8], [2.43, 7.29, 10.69], [5.1, 0.45, 10.51], [9.69, 4.53, 10.86], [9.76, 9.53, 10.75], [5.03, 5.15, 10.7], [8.8, 1.18, 11.68], [3.89, 3.72, 11.64], [5.93, 8.7, 11.64], [1.1, 6.07, 11.61], [3.43, 1.04, 12.01], [1.53, 8.73, 11.92], [6.45, 6.02, 11.99], [8.31, 3.84, 12.06], [3.75, 6.43, 12.07], [6.11, 1.56, 12.07], [8.65, 8.36, 12.16], [1.2, 3.4, 11.97], [2.49, 4.91, 12.79], [7.33, 0.06, 12.81], [9.48, 2.44, 13.16], [0.35, 7.39, 13.16], [5.26, 7.39, 13.14], [4.62, 2.43, 13.16], [7.37, 4.92, 13.52], [2.47, 9.83, 13.49], [6.09, 3.4, 14.21], [3.75, 8.32, 14.21], [1.17, 1.52, 14.21], [8.67, 6.44, 14.21], [6.44, 8.78, 14.31], [8.32, 1.07, 14.31], [3.4, 3.85, 14.31], [1.52, 5.99, 14.31], [1.07, 8.67, 14.67], [5.99, 6.09, 14.67], [3.85, 1.17, 14.67], [8.78, 3.75, 14.67], [2.46, 2.46, 15.6], [2.46, 7.38, 15.6], [7.38, 7.38, 15.6], [7.38, 2.46, 15.6], [0.0, 5.27, 15.6], [4.92, 9.49, 15.6], [4.92, 4.57, 15.6], [0.0, 0.35, 15.6], [3.85, 6.09, 16.54], [8.78, 8.67, 16.54], [1.07, 3.75, 16.54], [5.99, 1.17, 16.54], [8.32, 5.99, 16.89], [6.44, 3.85, 16.89], [1.52, 1.07, 16.89], [3.4, 8.78, 16.89], [8.67, 1.52, 17.0], [1.17, 6.44, 17.0], [3.75, 3.4, 17.0], [6.09, 8.32, 17.0], [7.38, 0.0, 17.71], [2.46, 4.92, 17.71], [4.57, 7.38, 18.06], [5.27, 2.46, 18.06], [0.35, 2.46, 18.06], [9.49, 7.38, 18.06], [2.46, 0.0, 18.42], [7.38, 4.92, 18.42], [1.17, 8.32, 19.13], [8.67, 3.4, 19.13], [6.09, 6.44, 19.13], [3.75, 1.52, 19.13], [1.52, 3.85, 19.23], [3.4, 5.99, 19.23], [8.32, 8.78, 19.23], [6.44, 1.07, 19.23], [5.99, 3.75, 19.59], [1.07, 1.17, 19.59], [8.78, 6.09, 19.59], [3.85, 8.67, 19.59], [7.38, 7.38, 20.52], [7.38, 2.46, 20.52], [2.46, 2.46, 20.52], [2.46, 7.38, 20.52], [4.92, 0.35, 20.52], [0.0, 4.57, 20.52], [0.0, 9.49, 20.52], [4.92, 5.27, 20.52], [8.78, 1.17, 21.46], [3.85, 3.75, 21.46], [5.99, 8.67, 21.46], [1.07, 6.09, 21.46], [3.4, 1.07, 21.81], [1.52, 8.78, 21.81], [6.44, 5.99, 21.81], [8.32, 3.85, 21.81], [3.75, 6.44, 21.92], [6.09, 1.52, 21.92], [8.67, 8.32, 21.92], [1.17, 3.4, 21.92], [2.47, 4.91, 22.61], [7.37, 0.02, 22.62], [9.49, 2.45, 22.96], [0.35, 7.39, 22.98], [5.23, 7.39, 22.98], [4.59, 2.45, 22.97], [7.38, 4.94, 23.33], [2.48, 9.8, 23.31], [6.12, 3.43, 24.01], [3.73, 8.29, 24.1], [1.18, 1.47, 23.93], [8.67, 6.45, 24.21], [6.4, 8.81, 24.13], [8.31, 1.1, 24.15], [3.42, 3.83, 24.1], [1.51, 5.99, 24.13], [1.05, 8.65, 24.48], [5.99, 6.12, 24.48], [3.89, 1.14, 24.47], [8.79, 3.78, 24.5], [2.48, 2.38, 25.31], [2.43, 7.44, 25.6], [7.28, 7.54, 25.37], [7.42, 2.52, 25.4], [0.14, 5.28, 25.35], [4.81, 9.43, 25.56], [4.9, 4.63, 25.38], [0.0, 0.3, 25.38], [3.67, 5.94, 26.22], [8.67, 8.75, 26.28], [1.12, 3.74, 26.22], [6.0, 1.17, 26.43], [6.42, 3.87, 26.69], [1.46, 1.1, 26.54], [3.38, 8.77, 26.78], [8.62, 1.62, 26.88], [1.05, 6.35, 26.91], [3.76, 3.26, 26.78], [6.13, 8.33, 26.82], [7.38, 9.77, 27.36], [2.44, 4.84, 27.41], [5.36, 2.61, 27.65], [0.51, 2.34, 27.65], [1.74, 3.53, 28.78], [9.22, 6.95, 50.3], [0.31, 8.3, 49.5], [2.0, 5.04, 49.65], [3.03, 6.48, 48.96], [1.87, 8.02, 48.62], [0.67, 4.75, 47.81], [3.96, 6.19, 47.27], [0.6, 7.72, 46.8], [1.8, 4.45, 45.91], [3.03, 5.87, 45.61], [2.03, 7.4, 45.06], [3.03, 8.93, 44.51], [4.25, 5.42, 44.21], [0.61, 7.06, 43.36], [8.89, 8.57, 42.84], [3.09, 5.13, 42.33], [1.79, 6.76, 41.48], [3.03, 8.19, 41.18], [4.49, 4.78, 40.62], [0.57, 6.3, 40.07], [9.17, 7.72, 39.77], [3.07, 4.43, 38.91], [1.51, 5.94, 38.4], [3.09, 7.43, 37.88], [4.25, 4.14, 37.04], [0.57, 5.56, 36.74], [9.41, 7.08, 36.17], [0.57, 8.6, 35.62], [1.79, 5.1, 35.32], [3.07, 6.73, 34.47], [1.52, 8.26, 33.92], [0.64, 4.88, 33.43], [4.22, 6.57, 32.56], [0.54, 7.88, 32.25], [2.05, 4.56, 31.72], [3.05, 6.1, 31.12], [1.7, 7.42, 30.74], [5.4, 4.43, 30.19], [3.95, 5.9, 29.43], [0.68, 6.72, 28.8], [6.75, 2.03, 50.3], [7.69, 3.38, 49.5], [9.39, 0.12, 49.65], [0.57, 1.56, 48.96], [9.25, 3.1, 48.62], [8.06, 9.67, 47.81], [1.5, 1.27, 47.27], [7.98, 2.8, 46.8], [9.18, 9.37, 45.91], [0.57, 0.95, 45.61], [9.41, 2.48, 45.06], [0.57, 4.01, 44.51], [1.79, 0.5, 44.21], [7.99, 2.13, 43.36], [6.43, 3.65, 42.84], [0.63, 0.21, 42.33], [9.17, 1.84, 41.48], [0.57, 3.27, 41.18], [2.03, 9.7, 40.62], [7.95, 1.38, 40.07], [6.71, 2.8, 39.77], [0.61, 9.35, 38.91], [8.89, 1.02, 38.4], [0.63, 2.51, 37.88], [1.79, 9.06, 37.04], [7.95, 0.64, 36.74], [6.95, 2.16, 36.17], [7.95, 3.68, 35.62], [9.17, 0.18, 35.32], [0.61, 1.81, 34.47], [8.92, 3.36, 34.0], [7.96, 9.74, 33.49], [1.83, 1.56, 32.61], [7.98, 3.01, 32.37], [9.38, 9.43, 31.82], [0.56, 1.08, 31.23], [9.25, 2.59, 31.02], [2.93, 9.2, 30.04], [1.11, 0.54, 29.49], [7.63, 3.38, 29.48], [4.29, 6.95, 50.3], [5.23, 8.3, 49.5], [6.92, 5.04, 49.65], [7.95, 6.48, 48.96], [6.79, 8.02, 48.62], [5.59, 4.75, 47.81], [8.88, 6.19, 47.27], [5.52, 7.72, 46.8], [6.72, 4.45, 45.91], [7.95, 5.87, 45.61], [6.95, 7.4, 45.06], [7.95, 8.93, 44.51], [9.17, 5.42, 44.21], [5.53, 7.06, 43.36], [3.97, 8.57, 42.84], [8.01, 5.13, 42.33], [6.71, 6.76, 41.48], [7.95, 8.19, 41.18], [9.41, 4.78, 40.62], [5.49, 6.3, 40.07], [4.25, 7.72, 39.77], [7.99, 4.43, 38.91], [6.43, 5.94, 38.4], [8.01, 7.43, 37.88], [9.17, 4.14, 37.04], [5.49, 5.56, 36.74], [4.49, 7.08, 36.17], [5.49, 8.6, 35.62], [6.71, 5.1, 35.32], [7.99, 6.73, 34.47], [6.41, 8.25, 33.93], [5.49, 4.91, 33.44], [9.16, 6.48, 32.56], [5.5, 7.93, 32.21], [6.95, 4.53, 31.79], [7.95, 6.05, 31.12], [6.65, 7.42, 30.77], [0.48, 4.33, 30.04], [8.56, 5.55, 29.37], [3.95, 7.64, 28.13], [1.83, 2.03, 50.3], [2.77, 3.38, 49.5], [4.46, 0.12, 49.65], [5.49, 1.56, 48.96], [4.33, 3.1, 48.62], [3.13, 9.67, 47.81], [6.42, 1.27, 47.27], [3.06, 2.8, 46.8], [4.26, 9.37, 45.91], [5.49, 0.95, 45.61], [4.49, 2.48, 45.06], [5.49, 4.01, 44.51], [6.71, 0.5, 44.21], [3.07, 2.13, 43.36], [1.51, 3.65, 42.84], [5.55, 0.21, 42.33], [4.25, 1.84, 41.48], [5.49, 3.27, 41.18], [6.95, 9.7, 40.62], [3.03, 1.38, 40.07], [1.79, 2.8, 39.77], [5.53, 9.35, 38.91], [3.97, 1.02, 38.4], [5.55, 2.51, 37.88], [6.71, 9.06, 37.04], [3.03, 0.64, 36.74], [2.03, 2.16, 36.17], [3.03, 3.68, 35.62], [4.25, 0.18, 35.32], [5.53, 1.81, 34.47], [3.98, 3.35, 33.96], [3.15, 9.75, 33.38], [6.74, 1.6, 32.68], [3.0, 3.03, 32.29], [4.55, 9.47, 31.57], [5.58, 1.22, 31.22], [4.29, 2.6, 30.87], [7.72, 9.29, 30.36], [6.63, 1.24, 29.57], [2.74, 2.0, 29.49]], "relaxed_positions_A": [[8.39, 6.14, 7.3], [4.57, 7.18, 8.49], [9.37, 7.32, 8.46], [2.41, 0.12, 8.82], [7.64, 4.93, 8.68], [1.34, 8.16, 9.01], [8.88, 3.5, 9.37], [6.15, 6.56, 9.28], [3.66, 1.53, 9.31], [3.5, 5.94, 9.4], [8.45, 8.69, 9.46], [6.58, 0.97, 9.5], [6.22, 3.91, 9.76], [1.18, 1.06, 9.92], [8.75, 6.11, 9.96], [3.91, 8.7, 9.51], [7.35, 7.49, 10.76], [7.42, 2.4, 10.47], [2.57, 2.32, 10.8], [2.43, 7.29, 10.69], [5.1, 0.45, 10.51], [9.69, 4.53, 10.86], [9.76, 9.53, 10.75], [5.03, 5.15, 10.7], [8.8, 1.18, 11.68], [3.89, 3.72, 11.64], [5.93, 8.7, 11.64], [1.1, 6.07, 11.61], [3.43, 1.04, 12.01], [1.53, 8.73, 11.92], [6.45, 6.02, 11.99], [8.31, 3.84, 12.06], [3.75, 6.43, 12.07], [6.11, 1.56, 12.07], [8.65, 8.36, 12.16], [1.2, 3.4, 11.97], [2.49, 4.91, 12.79], [7.33, 0.06, 12.81], [9.48, 2.44, 13.16], [0.35, 7.39, 13.16], [5.26, 7.39, 13.14], [4.62, 2.43, 13.16], [7.37, 4.92, 13.52], [2.47, 9.83, 13.49], [6.09, 3.4, 14.21], [3.75, 8.32, 14.21], [1.17, 1.52, 14.21], [8.67, 6.44, 14.21], [6.44, 8.78, 14.31], [8.32, 1.07, 14.31], [3.4, 3.85, 14.31], [1.52, 5.99, 14.31], [1.07, 8.67, 14.67], [5.99, 6.09, 14.67], [3.85, 1.17, 14.67], [8.78, 3.75, 14.67], [2.46, 2.46, 15.6], [2.46, 7.38, 15.6], [7.38, 7.38, 15.6], [7.38, 2.46, 15.6], [0.0, 5.27, 15.6], [4.92, 9.49, 15.6], [4.92, 4.57, 15.6], [0.0, 0.35, 15.6], [3.85, 6.09, 16.54], [8.78, 8.67, 16.54], [1.07, 3.75, 16.54], [5.99, 1.17, 16.54], [8.32, 5.99, 16.89], [6.44, 3.85, 16.89], [1.52, 1.07, 16.89], [3.4, 8.78, 16.89], [8.67, 1.52, 17.0], [1.17, 6.44, 17.0], [3.75, 3.4, 17.0], [6.09, 8.32, 17.0], [7.38, 0.0, 17.71], [2.46, 4.92, 17.71], [4.57, 7.38, 18.06], [5.27, 2.46, 18.06], [0.35, 2.46, 18.06], [9.49, 7.38, 18.06], [2.46, 0.0, 18.42], [7.38, 4.92, 18.42], [1.17, 8.32, 19.13], [8.67, 3.4, 19.13], [6.09, 6.44, 19.13], [3.75, 1.52, 19.13], [1.52, 3.85, 19.23], [3.4, 5.99, 19.23], [8.32, 8.78, 19.23], [6.44, 1.07, 19.23], [5.99, 3.75, 19.59], [1.07, 1.17, 19.59], [8.78, 6.09, 19.59], [3.85, 8.67, 19.59], [7.38, 7.38, 20.52], [7.38, 2.46, 20.52], [2.46, 2.46, 20.52], [2.46, 7.38, 20.52], [4.92, 0.35, 20.52], [0.0, 4.57, 20.52], [0.0, 9.49, 20.52], [4.92, 5.27, 20.52], [8.78, 1.17, 21.46], [3.85, 3.75, 21.46], [5.99, 8.67, 21.46], [1.07, 6.09, 21.46], [3.4, 1.07, 21.81], [1.52, 8.78, 21.81], [6.44, 5.99, 21.81], [8.32, 3.85, 21.81], [3.75, 6.44, 21.92], [6.09, 1.52, 21.92], [8.67, 8.32, 21.92], [1.17, 3.4, 21.92], [2.47, 4.92, 22.62], [7.37, 0.02, 22.63], [9.49, 2.46, 22.97], [0.35, 7.39, 23.0], [5.24, 7.39, 22.99], [4.58, 2.45, 22.98], [7.38, 4.94, 23.35], [2.48, 9.8, 23.32], [6.12, 3.42, 24.01], [3.73, 8.29, 24.11], [1.18, 1.48, 23.94], [8.67, 6.44, 24.21], [6.4, 8.8, 24.14], [8.3, 1.1, 24.14], [3.41, 3.83, 24.11], [1.52, 5.99, 24.13], [1.05, 8.65, 24.48], [5.99, 6.11, 24.48], [3.9, 1.14, 24.48], [8.79, 3.78, 24.51], [2.48, 2.39, 25.33], [2.43, 7.44, 25.61], [7.28, 7.53, 25.39], [7.42, 2.51, 25.41], [0.15, 5.28, 25.36], [4.82, 9.43, 25.56], [4.9, 4.62, 25.4], [0.01, 0.31, 25.39], [3.67, 5.94, 26.23], [8.65, 8.75, 26.26], [1.13, 3.74, 26.22], [6.01, 1.15, 26.43], [6.42, 3.85, 26.69], [1.47, 1.1, 26.55], [3.38, 8.79, 26.78], [8.63, 1.6, 26.88], [1.04, 6.36, 26.92], [3.77, 3.26, 26.78], [6.13, 8.32, 26.84], [7.39, 9.75, 27.38], [2.43, 4.85, 27.44], [5.35, 2.59, 27.67], [0.52, 2.33, 27.66], [1.76, 3.5, 28.78], [9.21, 6.97, 50.31], [0.3, 8.32, 49.52], [1.99, 5.05, 49.66], [3.02, 6.49, 48.98], [1.86, 8.03, 48.64], [0.66, 4.77, 47.83], [3.95, 6.21, 47.28], [0.59, 7.74, 46.81], [1.79, 4.47, 45.92], [3.02, 5.89, 45.63], [2.02, 7.42, 45.07], [3.02, 8.94, 44.52], [4.24, 5.44, 44.22], [0.6, 7.07, 43.37], [8.88, 8.58, 42.86], [3.08, 5.15, 42.34], [1.78, 6.78, 41.5], [3.02, 8.2, 41.2], [4.48, 4.8, 40.63], [0.56, 6.32, 40.08], [9.16, 7.74, 39.78], [3.06, 4.45, 38.93], [1.5, 5.96, 38.41], [3.08, 7.45, 37.9], [4.24, 4.16, 37.05], [0.56, 5.58, 36.75], [9.4, 7.09, 36.19], [0.56, 8.62, 35.64], [1.78, 5.12, 35.34], [3.06, 6.75, 34.48], [1.52, 8.28, 33.94], [0.64, 4.9, 33.43], [4.21, 6.59, 32.58], [0.55, 7.9, 32.27], [2.04, 4.58, 31.7], [3.05, 6.12, 31.13], [1.71, 7.45, 30.75], [5.4, 4.44, 30.21], [3.95, 5.91, 29.43], [0.64, 6.72, 28.84], [6.75, 2.05, 50.31], [7.68, 3.4, 49.52], [9.38, 0.13, 49.66], [0.56, 1.57, 48.98], [9.24, 3.11, 48.64], [8.05, 9.69, 47.83], [1.49, 1.29, 47.28], [7.97, 2.82, 46.81], [9.17, 9.39, 45.92], [0.56, 0.97, 45.63], [9.4, 2.5, 45.07], [0.56, 4.02, 44.52], [1.78, 0.52, 44.22], [7.98, 2.15, 43.37], [6.42, 3.66, 42.86], [0.62, 0.23, 42.34], [9.17, 1.86, 41.5], [0.56, 3.28, 41.2], [2.02, 9.72, 40.63], [7.94, 1.4, 40.08], [6.7, 2.82, 39.78], [0.6, 9.37, 38.93], [8.88, 1.04, 38.41], [0.62, 2.53, 37.9], [1.78, 9.08, 37.05], [7.94, 0.66, 36.75], [6.94, 2.17, 36.19], [7.94, 3.7, 35.64], [9.16, 0.2, 35.34], [0.6, 1.83, 34.48], [8.92, 3.38, 34.02], [7.96, 9.77, 33.5], [1.82, 1.58, 32.62], [7.98, 3.03, 32.39], [9.39, 9.45, 31.84], [0.56, 1.1, 31.23], [9.23, 2.6, 31.02], [2.99, 9.22, 29.98], [1.1, 0.54, 29.49], [7.61, 3.38, 29.48], [4.29, 6.97, 50.31], [5.22, 8.32, 49.52], [6.92, 5.05, 49.66], [7.94, 6.49, 48.98], [6.78, 8.03, 48.64], [5.59, 4.77, 47.83], [8.87, 6.21, 47.28], [5.51, 7.74, 46.81], [6.71, 4.47, 45.92], [7.94, 5.89, 45.63], [6.94, 7.42, 45.07], [7.94, 8.94, 44.52], [9.16, 5.44, 44.22], [5.52, 7.07, 43.37], [3.96, 8.58, 42.86], [8.0, 5.15, 42.34], [6.7, 6.78, 41.5], [7.94, 8.2, 41.2], [9.4, 4.8, 40.63], [5.48, 6.32, 40.08], [4.24, 7.74, 39.78], [7.98, 4.45, 38.93], [6.42, 5.96, 38.41], [8.0, 7.45, 37.9], [9.17, 4.16, 37.05], [5.48, 5.58, 36.75], [4.48, 7.09, 36.19], [5.48, 8.62, 35.64], [6.7, 5.12, 35.34], [7.98, 6.75, 34.48], [6.4, 8.27, 33.95], [5.48, 4.93, 33.45], [9.16, 6.51, 32.59], [5.49, 7.96, 32.24], [6.96, 4.56, 31.81], [7.95, 6.09, 31.15], [6.64, 7.45, 30.79], [0.46, 4.32, 29.95], [8.55, 5.61, 29.39], [3.98, 7.66, 28.13], [1.82, 2.05, 50.31], [2.76, 3.4, 49.52], [4.46, 0.13, 49.66], [5.48, 1.57, 48.98], [4.32, 3.11, 48.64], [3.12, 9.69, 47.83], [6.41, 1.29, 47.28], [3.05, 2.82, 46.81], [4.25, 9.39, 45.92], [5.48, 0.97, 45.63], [4.48, 2.5, 45.07], [5.48, 4.02, 44.52], [6.7, 0.52, 44.22], [3.06, 2.15, 43.37], [1.5, 3.66, 42.86], [5.54, 0.23, 42.34], [4.24, 1.86, 41.5], [5.48, 3.28, 41.2], [6.94, 9.72, 40.63], [3.02, 1.4, 40.08], [1.78, 2.82, 39.78], [5.52, 9.37, 38.93], [3.96, 1.04, 38.41], [5.54, 2.53, 37.9], [6.7, 9.08, 37.05], [3.02, 0.66, 36.75], [2.02, 2.17, 36.19], [3.02, 3.7, 35.64], [4.24, 0.2, 35.34], [5.52, 1.83, 34.48], [3.97, 3.38, 33.97], [3.14, 9.78, 33.39], [6.73, 1.62, 32.69], [2.99, 3.06, 32.31], [4.53, 9.5, 31.59], [5.58, 1.23, 31.24], [4.28, 2.61, 30.88], [7.74, 9.32, 30.4], [6.6, 1.23, 29.58], [2.78, 1.97, 29.49]], "largest_force_eV_per_A": 0.055}, "notes_on_the_results": {"warnings": ["Sc₂O₃'s bare levels, and so the dipole, are those of its partly filled plane, and may be far from a real surface's. So may the line-up, where the crystals hardly bond.", "In the slab of CuBS₂, the elements' potentials have shifted from the bulk's by amounts that differ by 0.27 eV, and their mean places its edges.", "The joined cell has rearranged, moving an atom of Cu in CuBS₂ by 1.9 Å, and another search could end elsewhere.", "The crystals have begun to react or mix, and the values include that. These atoms have lost at least half of their shortest bonds to their own crystal, and are bonded to the other: 1 Cu of CuBS₂ (from S to O).", "Alone, the slab of CuBS₂ has rearranged, moving an atom of Cu by 1.2 Å. Its bare levels are that slab's, and the work is measured against it."]}, "run_times": ["structure search with the learned potential PET-MAD and D3 (320 atoms): 2,925 s on 16 vCPUs (AMD EPYC).", "r²SCAN+rVV10 potentials and edges of a bulk crystal in our DFT code, 2 runs (8 to 40 atoms): 5 to 10 s each on 16 vCPUs (AMD EPYC, Intel Xeon).", "HSE06 band edges of a bulk crystal in our DFT code (40 atoms): 41 s on 60 vCPUs (AMD EPYC).", "HSE06 band edges of a bulk crystal in our DFT code (8 atoms): 9 s on 16 vCPUs (AMD EPYC).", "r²SCAN+rVV10 relaxation of a slab in our DFT code, 9 runs (160 to 320 atoms): 117 to 4,042 s each on 16 vCPUs (AMD EPYC, Intel Xeon).", "r²SCAN+rVV10 single point of a slab in our DFT code, 7 runs (160 to 320 atoms): 68 to 1,226 s each on 16 vCPUs (AMD EPYC, Intel Xeon)."]}